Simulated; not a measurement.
{"subject": "Diffusion of C in place of N, with one N vacancy, along the Σ3 (111)[1-10] symmetric tilt boundary of TiN (rock salt)", "series": ["Vacancies, alone or with a guest, diffusing along the Σ3 (111)[1-10] symmetric tilt boundary of TiN (rock salt), in which the moving element changes", "Diffusion of C in place of N, with one N vacancy, along grain boundaries of TiN (rock salt), in which the boundary changes"], "method": "Plane-wave PAW r²SCAN, at a cutoff of 510 eV, with no spin–orbit coupling, zero-point energy, tunnelling or entropy. The periodic cell has 180 sites and one defect, 9.0 Å from its images. Its size is fixed, as are the atoms at its second boundary, 12.3 Å away. The perfect crystal's cell has 128 sites, and meshes that are about as dense. A learned potential proposed the defect's forms and the hops between them, some of several atoms at once, within about 4.5 Å of the boundary. An optimiser of ours then relaxed on r²SCAN's forces the forms that might be lowest, and the forms and saddles of the lowest routes, aiming at 0.03 eV/Å, on 6 k-points and with a Gaussian smearing of 0.25 eV. Those runs had no spin. It passed by those of the host's hops that the potential, corrected by the case's DFT results, put about 0.3 eV or more under their route's top. Hops in which atoms pass from site to site in a ring round the cell were left out. Each relaxed hop was traced from end to end, in steps that move no atom by more than about 1 Å, so a short one may have no points but its ends and its top. No frequencies were calculated. Each energy is a single point on 34 k-points, with a search for lower electronic states, extrapolated from a smearing of 0.15 eV. There the program solves a few k-points and interpolates to the rest, and the search's trials take a coarser mesh. The other methods are such single points on r²SCAN's deciding structures, on 34 k-points, scaled to their own volume of TiN: PBEsol (480 eV, lengths × 0.9931) and RPBE (480 eV, lengths × 1.01). Lengths, charges and moments are r²SCAN's. A route is a chain of hops that carries C on without end, at least partly along the named direction, and its migration barrier is its highest point over that defect's lowest form. A guest and its vacancy or extra atom travel together, within about half the cell's width, so routes on which they part are left out. Of the host's atoms only N was sent from site to site, so forms and routes with antisites weren't sought, though any that turned up count. They could raise or lower the barrier. Each migration barrier counts from the lowest state in its own cell, so where the boundary binds the mover it can have a higher one than the crystal and still carry more.", "known_errors": "In random cases without a gap, a second search, twice as hard and on another potential, changed the easiest direction's value by 0.03 eV on average (2% of the mean value), and by over 0.1 eV in 4 of 32, and the other direction's by 0.02 eV on average (1% of the mean value), and by over 0.1 eV in 3 of 32. In tests, mostly of metals' grain boundaries, a new search in a cell of about twice the area changed the easiest direction's value by 0.15 eV on average (8% of the mean value), and by over 0.1 eV in 7 of 12, and the other direction's by 0.13 eV on average (6% of the mean value), and by over 0.1 eV in 3 of 11. One ordered boundary or interface at 0 K isn't a real one, which is more disordered and has many routes.", "lab_check": "Too few measurements could be compared to pass or fail our migration barriers in conducting compounds. The mean error of r²SCAN was 1.56 eV for 3 loosely measured activation energies of guests in films of TiN (205% of their size, with all of ours too high). Such measurements disagree widely, and a film may have open gaps between its grains.", "clean_boundary": {"method": "r²SCAN", "crystal": "rock salt", "sigma": 3, "disorientation_deg": 60.0, "energy_J_m2": 0.437, "excess_volume_A": 0.09, "roomiest_hole_radius_A": 1.84, "roomiest_hole_radius_in_the_bulk_A": 1.83, "repeat_in_coincidence_cells": 1, "found_by": "A search of 1,149 trials on interatomic potentials, ranked by the learned PET-MAD, varied the grains' slide, the boundary's number of atoms and its repeat, at the crystal's composition. r²SCAN relaxed the lowest candidates, and this is the lowest of those that ended soundly, or the simplest that ties with it."}, "in_the_perfect_crystal": [{"defect": "C in place of N, with one N vacancy", "searched": {"PET-MAD": {"starts": 20, "forms": 5, "paths": 11}, "r²SCAN": {"forms": 4, "paths": 1}}, "forms": [{"form": "A", "C": {"neighbours_A": {"Ti": [2.05, 2.09, 2.1, 2.1, 2.11, 2.11]}, "next_atom_beyond_those_A": 2.99, "Voronoi_volume_A3": 9.2, "from_the_nearest_N_site_A": 0.0}, "emptiest_N_site_before_it_was_emptied": {"neighbours_A": {"Ti": [2.12, 2.12, 2.12, 2.12, 2.12, 2.12]}, "next_atom_beyond_those_A": 2.99, "Voronoi_volume_A3": 9.5}, "nearest_atom_to_that_site_now_A": 2.18, "C_to_that_A": 4.23, "over_the_lowest_form_eV": {"r²SCAN": 0.0}}, {"form": "B", "C": {"neighbours_A": {"Ti": [2.1, 2.1, 2.1, 2.1, 2.1, 2.1]}, "next_atom_beyond_those_A": 3.0, "Voronoi_volume_A3": 9.3, "from_the_nearest_N_site_A": 0.0}, "emptiest_N_site_before_it_was_emptied": {"neighbours_A": {"Ti": [2.12, 2.12, 2.12, 2.12, 2.12, 2.12]}, "next_atom_beyond_those_A": 2.99, "Voronoi_volume_A3": 9.5}, "nearest_atom_to_that_site_now_A": 2.18, "C_to_that_A": 5.18, "over_the_lowest_form_eV": {"r²SCAN": 0.07}}, {"form": "C", "C": {"neighbours_A": {"Ti": [2.09, 2.09, 2.1, 2.11, 2.11, 2.11]}, "next_atom_beyond_those_A": 2.99, "Voronoi_volume_A3": 9.3, "from_the_nearest_N_site_A": 0.02}, "emptiest_N_site_before_it_was_emptied": {"neighbours_A": {"Ti": [2.12, 2.12, 2.12, 2.12, 2.12, 2.12]}, "next_atom_beyond_those_A": 2.99, "Voronoi_volume_A3": 9.5}, "nearest_atom_to_that_site_now_A": 2.19, "C_to_that_A": 2.97, "over_the_lowest_form_eV": {"r²SCAN": 0.08}}], "main_hops": [{"hop": 1, "between_forms": ["C", "C"], "atoms_that_move_A": [["C", 2.96]], "C_at_the_top": {"neighbours_A": {"Ti": [1.86, 1.86]}, "next_atom_beyond_those_A": 2.43, "Voronoi_volume_A3": 10.8, "Bader_charge_e": -1.77}, "top_over_its_two_ends_eV": {"r²SCAN": [4.47, 4.47]}, "top_over_the_lowest_form_eV": {"r²SCAN": 4.55}}], "lowest_route_in_any_direction": {"hops_in_a_repeat": 7, "repeat_A": 3.0, "highest_hop": 1, "migration_barrier_eV": {"r²SCAN": 4.55, "PBEsol": 4.42, "RPBE": 4.13}}}], "at_the_boundary": [{"defect": "C in place of N, with one N vacancy", "searched": {"PET-MAD": {"starts": 50, "forms": 21, "paths": 50}, "r²SCAN": {"forms": 5, "paths": 1}}, "forms": [{"form": "A", "C": {"height_A": 1.14, "neighbours_A": {"Ti": [2.12, 2.12, 2.12, 2.12, 2.12, 2.12]}, "next_atom_beyond_those_A": 3.01, "Voronoi_volume_A3": 9.6, "from_the_nearest_N_site_A": 0.15, "Bader_charge_e": -2.11}, "emptiest_N_site_before_it_was_emptied": {"height_A": 1.29, "neighbours_A": {"Ti": [2.1, 2.1, 2.1, 2.16, 2.16, 2.16]}, "next_atom_beyond_those_A": 2.59, "Voronoi_volume_A3": 9.5}, "nearest_atom_to_that_site_now_A": 2.17, "C_to_that_A": 2.44, "over_the_lowest_form_eV": {"r²SCAN": 0.0}}, {"form": "B", "C": {"height_A": 3.7, "neighbours_A": {"Ti": [2.05, 2.11, 2.11, 2.11, 2.11, 2.11]}, "next_atom_beyond_those_A": 2.97, "Voronoi_volume_A3": 9.3, "from_the_nearest_N_site_A": 0.01, "Bader_charge_e": -1.94}, "emptiest_N_site_before_it_was_emptied": {"height_A": 1.29, "neighbours_A": {"Ti": [2.1, 2.1, 2.1, 2.16, 2.16, 2.16]}, "next_atom_beyond_those_A": 2.59, "Voronoi_volume_A3": 9.5}, "nearest_atom_to_that_site_now_A": 2.16, "C_to_that_A": 4.2, "over_the_lowest_form_eV": {"r²SCAN": 0.11}}, {"form": "C", "C": {"height_A": 1.27, "neighbours_A": {"Ti": [2.06, 2.08, 2.09, 2.14, 2.16, 2.16]}, "next_atom_beyond_those_A": 2.58, "Voronoi_volume_A3": 9.4, "from_the_nearest_N_site_A": 0.03, "Bader_charge_e": -2.0}, "emptiest_N_site_before_it_was_emptied": {"height_A": 1.29, "neighbours_A": {"Ti": [2.1, 2.1, 2.1, 2.16, 2.16, 2.16]}, "next_atom_beyond_those_A": 2.59, "Voronoi_volume_A3": 9.5}, "nearest_atom_to_that_site_now_A": 2.16, "C_to_that_A": 2.98, "over_the_lowest_form_eV": {"r²SCAN": 0.24}}], "main_hops": [{"hop": 1, "between_forms": ["C", "C"], "atoms_that_move_A": [["C", 2.97]], "C_at_the_top": {"height_A": 1.21, "neighbours_A": {"Ti": [1.87, 1.89]}, "next_atom_beyond_those_A": 2.41, "Voronoi_volume_A3": 10.9, "Bader_charge_e": -1.79}, "top_over_its_two_ends_eV": {"r²SCAN": [3.77, 3.77]}, "top_over_the_lowest_form_eV": {"r²SCAN": 4.01}}], "lowest_route_along_[1-10]": {"hops_in_a_repeat": 5, "repeat_A": {"[1-10]": 1.5, "[11-2]": 2.59}, "highest_hop": 1, "migration_barrier_eV": {"r²SCAN": 4.01, "PBEsol": 3.94, "RPBE": 3.65}}, "lowest_route_along_[11-2]": {"hops_in_a_repeat": 5, "repeat_A": {"[1-10]": 1.5, "[11-2]": 2.59}, "highest_hop": 1, "migration_barrier_eV": {"r²SCAN": 4.01, "PBEsol": 3.94, "RPBE": 3.65}}}], "result": {"in the perfect crystal": {"migration_barrier_eV": {"r²SCAN": 4.55, "PBEsol": 4.42, "RPBE": 4.13}}, "along [1-10]": {"migration_barrier_eV": {"r²SCAN": 4.01, "PBEsol": 3.94, "RPBE": 3.65}}, "along [11-2]": {"migration_barrier_eV": {"r²SCAN": 4.01, "PBEsol": 3.94, "RPBE": 3.65}}, "segregation_energy_eV_negative_if_bound": {"r²SCAN": -0.19, "PBEsol": -0.12, "RPBE": -0.14}, "easiest_top_over_the_lowest_state_in_the_perfect_crystal_eV": {"r²SCAN": 3.83, "PBEsol": 3.82, "RPBE": 3.52}, "easiest_direction_less_the_perfect_crystal_eV": {"r²SCAN": -0.53, "PBEsol": -0.48, "RPBE": -0.48}, "agreement": "The methods agree on the sign. In r²SCAN, PBEsol and RPBE the migration barrier is lower along the boundary. They span 0.05 eV, or 9% of the largest.", "with_the_segregation_energy_counted": {"about": "That difference plus the segregation energy is the change in the activation energy of the flux that this defect carries, while it's dilute and in equilibrium with the perfect crystal. A strongly bound one soon fills its sites, and then gains less. Another defect may carry more.", "easiest_direction_less_the_perfect_crystal_eV": {"r²SCAN": -0.72, "PBEsol": -0.6, "RPBE": -0.62}, "agreement": "The methods agree on the sign. In r²SCAN, PBEsol and RPBE that flux has a lower activation energy along the boundary. They span 0.12 eV, or 17% of the largest."}, "log10_rates": {"about": "The common logarithm of (kT/h) exp(−E/kT), per second, with that migration barrier as E. The prefactor is assumed, and entropies and correlation are left out, so it may be off by a few powers of ten. It's for a defect that is already there.", "at_100_C": {"easiest direction": {"r²SCAN": -41.3, "PBEsol": -40.3, "RPBE": -36.4, "spread": 4.9}, "perfect crystal": {"r²SCAN": -48.6, "PBEsol": -46.8, "RPBE": -42.9, "spread": 5.7}}, "at_400_C": {"easiest direction": {"r²SCAN": -16.9, "PBEsol": -16.4, "RPBE": -14.2, "spread": 2.7}, "perfect crystal": {"r²SCAN": -20.9, "PBEsol": -19.9, "RPBE": -17.8, "spread": 3.1}}}}, "structures": {"of": "C in place of N, with one N vacancy, at the boundary, relaxed in r²SCAN", "cell_A": [[8.9778, 0.0, 0.0], [4.4889, 7.775, 0.0], [0.0, 0.0, 24.6156]], "boundary_at_z_A": 12.31, "symbols": "Ti Ti Ti Ti Ti Ti Ti Ti Ti N N N N N N N N N N N N N N N N N N Ti Ti Ti Ti Ti Ti Ti Ti Ti Ti Ti Ti Ti Ti Ti Ti Ti Ti Ti Ti Ti Ti Ti Ti Ti Ti Ti Ti Ti Ti Ti Ti Ti Ti Ti Ti Ti Ti Ti Ti Ti Ti Ti Ti Ti Ti Ti Ti Ti Ti Ti Ti Ti Ti Ti Ti Ti Ti Ti Ti Ti Ti Ti Ti Ti Ti Ti Ti Ti Ti Ti Ti Ti Ti Ti Ti Ti Ti Ti Ti Ti N N N N N N N N N N N N N N N N N N N N N N N N N N N N N N N N N N N N N N N N N N N N N N N N N N N N N N N N N N N N N N N N N N N N N N C", "lowest_form_A": [[3.74, 2.16, 0.0], [5.24, 4.75, 0.0], [6.73, 7.34, 0.0], [6.73, 2.16, 0.0], [8.23, 4.75, 0.0], [9.73, 7.34, 0.0], [9.73, 2.16, 0.0], [11.22, 4.75, 0.0], [12.72, 7.34, 0.0], [0.75, 0.43, 1.29], [0.75, 0.43, 23.32], [2.24, 3.02, 1.29], [2.24, 3.02, 23.32], [3.74, 5.62, 1.29], [3.74, 5.62, 23.32], [3.74, 0.43, 1.29], [3.74, 0.43, 23.32], [5.24, 3.02, 1.29], [5.24, 3.02, 23.32], [6.73, 5.62, 1.29], [6.73, 5.62, 23.32], [6.73, 0.43, 1.29], [6.73, 0.43, 23.32], [8.23, 3.02, 1.29], [8.23, 3.02, 23.32], [9.73, 5.62, 1.29], [9.73, 5.62, 23.32], [2.24, 1.3, 2.48], [0.75, 0.43, 4.95], [3.74, 2.16, 7.37], [2.27, 1.31, 9.88], [0.75, 0.43, 12.31], [2.19, 1.26, 14.83], [3.74, 2.16, 17.22], [0.74, 0.43, 19.68], [2.24, 1.29, 22.13], [3.74, 3.89, 2.48], [2.25, 3.02, 4.94], [5.23, 4.76, 7.36], [3.74, 3.85, 9.88], [2.17, 3.07, 12.26], [3.74, 3.94, 14.83], [5.23, 4.74, 17.24], [2.24, 3.02, 19.67], [3.74, 3.89, 22.13], [5.24, 6.48, 2.48], [3.74, 5.61, 4.95], [6.73, 7.34, 7.36], [5.24, 6.47, 9.82], [3.74, 5.61, 12.31], [5.25, 6.47, 14.78], [6.74, 7.35, 17.24], [3.74, 5.62, 19.68], [5.24, 6.48, 22.12], [5.24, 1.3, 2.48], [3.74, 0.43, 4.94], [6.74, 2.15, 7.36], [5.21, 1.31, 9.88], [3.74, 0.34, 12.26], [5.29, 1.26, 14.83], [6.72, 2.16, 17.24], [3.74, 0.43, 19.67], [5.24, 1.29, 22.13], [6.73, 3.89, 2.48], [5.24, 3.02, 4.94], [8.23, 4.75, 7.37], [6.74, 3.89, 9.82], [5.31, 3.07, 12.26], [6.72, 3.88, 14.78], [8.23, 4.75, 17.25], [5.24, 3.02, 19.67], [6.74, 3.89, 22.13], [8.23, 6.48, 2.48], [6.73, 5.61, 4.94], [9.73, 7.34, 7.36], [8.23, 6.47, 9.82], [6.73, 5.61, 12.31], [8.23, 6.49, 14.78], [9.71, 7.35, 17.24], [6.73, 5.62, 19.68], [8.23, 6.48, 22.13], [8.23, 1.3, 2.47], [6.73, 0.43, 4.95], [9.72, 2.15, 7.36], [8.23, 1.3, 9.82], [6.73, 0.43, 12.31], [8.23, 1.31, 14.78], [9.74, 2.16, 17.24], [6.74, 0.43, 19.68], [8.23, 1.29, 22.12], [9.72, 3.89, 2.48], [8.23, 3.02, 4.94], [11.22, 4.76, 7.36], [9.72, 3.89, 9.82], [8.23, 3.02, 12.31], [9.74, 3.88, 14.78], [11.22, 4.74, 17.24], [8.23, 3.02, 19.68], [9.72, 3.89, 22.13], [11.22, 6.48, 2.48], [9.73, 5.61, 4.94], [12.72, 7.34, 7.34], [11.22, 6.47, 9.82], [9.73, 5.61, 12.31], [11.21, 6.47, 14.78], [12.72, 7.34, 17.25], [9.73, 5.62, 19.68], [11.22, 6.48, 22.12], [3.74, 2.16, 3.7], [2.25, 1.3, 6.16], [0.75, 0.43, 8.6], [0.75, 0.43, 16.01], [2.25, 1.3, 18.46], [3.74, 2.16, 20.91], [5.24, 4.75, 3.7], [3.74, 3.88, 6.16], [2.25, 3.02, 8.61], [5.25, 4.76, 11.01], [5.23, 4.75, 13.6], [2.24, 3.02, 16.0], [3.74, 3.88, 18.46], [5.24, 4.75, 20.91], [6.73, 7.34, 3.7], [5.24, 6.48, 6.15], [3.74, 5.61, 8.6], [6.73, 7.32, 11.01], [6.73, 7.35, 13.6], [3.74, 5.62, 16.01], [5.24, 6.48, 18.45], [6.74, 7.34, 20.91], [6.73, 2.16, 3.7], [5.23, 1.3, 6.16], [3.74, 0.43, 8.61], [6.75, 2.16, 11.01], [6.73, 2.15, 13.6], [3.74, 0.43, 16.0], [5.24, 1.3, 18.46], [6.73, 2.16, 20.91], [8.23, 4.75, 3.7], [6.73, 3.88, 6.16], [5.24, 3.02, 8.61], [8.23, 4.75, 11.0], [8.23, 4.75, 13.6], [5.24, 3.02, 16.0], [6.74, 3.89, 18.46], [8.23, 4.75, 20.91], [9.73, 7.34, 3.7], [8.23, 6.48, 6.16], [6.73, 5.61, 8.6], [9.73, 7.32, 11.01], [9.73, 7.34, 13.6], [6.73, 5.61, 16.01], [8.23, 6.47, 18.46], [9.72, 7.34, 20.91], [9.73, 2.16, 3.7], [8.23, 1.3, 6.15], [6.73, 0.43, 8.6], [9.71, 2.16, 11.01], [9.73, 2.15, 13.6], [6.73, 0.43, 16.01], [8.23, 1.3, 18.45], [9.73, 2.16, 20.91], [11.22, 4.75, 3.7], [9.73, 3.89, 6.16], [8.23, 3.02, 8.6], [11.21, 4.76, 11.01], [11.23, 4.75, 13.6], [8.23, 3.02, 16.01], [9.72, 3.89, 18.46], [11.22, 4.75, 20.91], [12.72, 7.34, 3.7], [11.22, 6.48, 6.15], [9.73, 5.61, 8.6], [12.72, 7.34, 11.01], [12.72, 7.34, 13.6], [9.72, 5.61, 16.01], [11.22, 6.48, 18.45], [12.72, 7.34, 20.91], [3.74, 2.16, 11.16]], "top_of_the_easiest_route_A": [[3.74, 2.16, 0.0], [5.24, 4.75, 0.0], [6.73, 7.34, 0.0], [6.73, 2.16, 0.0], [8.23, 4.75, 0.0], [9.73, 7.34, 0.0], [9.73, 2.16, 0.0], [11.22, 4.75, 0.0], [12.72, 7.34, 0.0], [0.75, 0.43, 1.29], [0.75, 0.43, 23.32], [2.24, 3.02, 1.29], [2.24, 3.02, 23.32], [3.74, 5.62, 1.29], [3.74, 5.62, 23.32], [3.74, 0.43, 1.29], [3.74, 0.43, 23.32], [5.24, 3.02, 1.29], [5.24, 3.02, 23.32], [6.73, 5.62, 1.29], [6.73, 5.62, 23.32], [6.73, 0.43, 1.29], [6.73, 0.43, 23.32], [8.23, 3.02, 1.29], [8.23, 3.02, 23.32], [9.73, 5.62, 1.29], [9.73, 5.62, 23.32], [2.24, 1.3, 2.47], [0.71, 0.45, 4.93], [3.7, 2.17, 7.35], [2.16, 1.27, 9.79], [0.78, 0.41, 12.3], [2.33, 1.26, 14.78], [3.78, 2.13, 17.26], [0.78, 0.41, 19.67], [2.25, 1.29, 22.14], [3.73, 3.89, 2.48], [2.21, 3.04, 4.93], [5.2, 4.78, 7.35], [3.54, 4.0, 9.54], [2.35, 3.05, 12.24], [3.81, 3.84, 14.8], [5.28, 4.73, 17.26], [2.28, 3.0, 19.68], [3.75, 3.88, 22.14], [5.23, 6.48, 2.48], [3.7, 5.64, 4.93], [6.69, 7.37, 7.38], [5.21, 6.56, 9.79], [3.77, 5.5, 12.24], [5.31, 6.42, 14.78], [6.78, 7.31, 17.26], [3.77, 5.6, 19.68], [5.25, 6.47, 22.14], [5.23, 1.3, 2.48], [3.71, 0.45, 4.94], [6.68, 2.19, 7.38], [5.14, 1.45, 9.94], [3.78, 0.34, 12.37], [5.31, 1.22, 14.83], [6.78, 2.13, 17.27], [3.77, 0.41, 19.68], [5.25, 1.29, 22.14], [6.72, 3.89, 2.48], [5.21, 3.04, 4.94], [8.16, 4.77, 7.39], [6.55, 3.9, 9.94], [5.41, 2.92, 12.6], [6.83, 3.86, 14.83], [8.28, 4.72, 17.26], [5.27, 3.0, 19.68], [6.74, 3.88, 22.14], [8.22, 6.48, 2.48], [6.7, 5.63, 4.94], [9.67, 7.39, 7.39], [8.18, 6.51, 9.85], [6.83, 5.63, 12.37], [8.3, 6.44, 14.81], [9.78, 7.32, 17.26], [6.76, 5.6, 19.68], [8.24, 6.47, 22.14], [8.22, 1.3, 2.48], [6.7, 0.45, 4.94], [9.7, 2.17, 7.34], [8.19, 1.32, 9.84], [6.79, 0.38, 12.32], [8.3, 1.25, 14.83], [9.78, 2.13, 17.26], [6.77, 0.41, 19.68], [8.24, 1.29, 22.14], [9.72, 3.89, 2.48], [8.2, 3.04, 4.94], [11.14, 4.8, 7.3], [9.63, 3.92, 9.83], [8.3, 2.99, 12.32], [9.81, 3.84, 14.78], [11.27, 4.72, 17.26], [8.26, 3.0, 19.68], [9.74, 3.88, 22.14], [11.21, 6.49, 2.48], [9.7, 5.63, 4.92], [12.7, 7.36, 7.34], [11.15, 6.54, 9.83], [9.75, 5.6, 12.31], [11.3, 6.43, 14.78], [12.77, 7.31, 17.26], [9.76, 5.6, 19.68], [11.23, 6.47, 22.14], [3.72, 2.17, 3.7], [2.21, 1.31, 6.14], [0.7, 0.46, 8.59], [3.8, 2.1, 13.57], [0.82, 0.39, 16.03], [2.29, 1.27, 18.47], [3.76, 2.15, 20.92], [5.22, 4.76, 3.7], [3.7, 3.91, 6.13], [2.13, 3.02, 8.54], [5.31, 4.73, 13.57], [2.3, 2.99, 16.02], [3.78, 3.86, 18.47], [5.26, 4.74, 20.92], [6.71, 7.35, 3.7], [5.21, 6.5, 6.14], [3.68, 5.72, 8.54], [6.72, 7.35, 11.03], [6.78, 7.31, 13.63], [3.8, 5.58, 16.02], [5.28, 6.45, 18.47], [6.75, 7.33, 20.92], [6.71, 2.17, 3.7], [5.2, 1.32, 6.15], [3.71, 0.47, 8.63], [6.79, 2.12, 11.08], [6.89, 2.07, 13.69], [3.79, 0.4, 16.03], [5.28, 1.27, 18.47], [6.76, 2.15, 20.92], [8.2, 4.77, 3.7], [6.69, 3.91, 6.15], [5.18, 3.06, 8.54], [8.2, 4.75, 11.03], [8.31, 4.71, 13.63], [5.3, 2.99, 16.04], [6.77, 3.86, 18.47], [8.25, 4.74, 20.92], [9.7, 7.36, 3.7], [8.2, 6.5, 6.16], [6.68, 5.62, 8.63], [9.71, 7.37, 11.03], [9.8, 7.3, 13.63], [6.79, 5.59, 16.03], [8.27, 6.45, 18.47], [9.75, 7.33, 20.92], [9.7, 2.17, 3.7], [8.18, 1.32, 6.15], [6.66, 0.49, 8.63], [9.74, 2.17, 11.01], [9.81, 2.12, 13.6], [6.8, 0.38, 16.03], [8.27, 1.27, 18.47], [9.75, 2.15, 20.92], [11.2, 4.76, 3.7], [9.67, 3.9, 6.15], [8.14, 3.05, 8.63], [11.13, 4.8, 10.96], [11.3, 4.71, 13.57], [8.3, 2.99, 16.03], [9.77, 3.86, 18.47], [11.24, 4.74, 20.92], [12.7, 7.36, 3.7], [11.18, 6.52, 6.15], [9.66, 5.65, 8.6], [12.71, 7.32, 11.01], [12.79, 7.29, 13.6], [9.79, 5.58, 16.02], [11.26, 6.45, 18.47], [12.74, 7.33, 20.92], [4.43, 3.49, 11.1]]}, "run_times": ["search for forms and paths on the learned potential PET-MAD (179 atoms): 1,011 s on 16 vCPUs (AMD EPYC).", "force constants on the learned potential PET-MAD, from which DFT's optimiser starts, 5 runs (179 atoms): 43 to 87 s each on 8 vCPUs (AMD EPYC, Intel Xeon).", "r²SCAN relaxations of forms, paths and saddles in the DFT code, 5 runs (179 atoms): 15 to 30 s each on one H100.", "search for forms and paths on the learned potential PET-MAD, 6 runs (127 to 179 atoms): 2 to 162 s each on 8 vCPUs (AMD EPYC, Intel Xeon).", "r²SCAN single point, with a search for lower electronic states, in the DFT code, 8 runs (127 to 179 atoms): 30 to 60 s each on one H100.", "PBEsol stresses of the perfect crystal, for its lattice, in the DFT code (2 atoms): 5 s on 16 vCPUs (AMD EPYC).", "PBEsol single point, with a search for lower electronic states, in the DFT code, 4 runs (127 to 179 atoms): 20 to 28 s each on one H100.", "RPBE stresses of the perfect crystal, for its lattice, in the DFT code (2 atoms): 5 s on 16 vCPUs (AMD EPYC).", "RPBE single point, with a search for lower electronic states, in the DFT code, 4 runs (127 to 179 atoms): 19 to 35 s each on one H100.", "r²SCAN single point, with a search for lower electronic states, in the DFT code, 2 runs (128 to 180 atoms): 316 to 654 s each on 16 vCPUs (AMD EPYC).", "PBEsol single point, with a search for lower electronic states, in the DFT code, 2 runs (128 to 180 atoms): 151 to 348 s each on 16 vCPUs (AMD EPYC).", "RPBE single point, with a search for lower electronic states, in the DFT code, 2 runs (128 to 180 atoms): 141 to 411 s each on 16 vCPUs (AMD EPYC).", "r²SCAN relaxations of forms, paths and saddles in the DFT code, 4 runs (127 atoms): 417 to 727 s each on 8 vCPUs (AMD EPYC 9755)."]}